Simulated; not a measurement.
{"material": "P4/mmm Sr₂Nb₅O₉(001) on Imma Zn₂SnO₄(010) [spinel (110)]", "family": "metals on semiconductors and insulators", "design": {"substrate": "Zn2SnO4", "film": "Sr2Nb5O9", "fit": 1}, "method": "One abrupt interface between two stoichiometric slabs in vacuum, at 0 K, with the film strained to the substrate. The bulk runs that line the slabs up are on that build too, but HSE06's edges are from an earlier one, and keep the places that they have there against the middle of r²SCAN+rVV10's gap. Indices are on the axes of each space group's standard setting. Each crystal was relaxed beforehand in r²SCAN+rVV10 in VASP. The learned potential PET-MAD ranked its faces and endings, and with D3 chose the arrangement, and but for magnetic metals and some other magnets set the film's thinning and inner displacements and each slab's far face, which DFT holds as they are. On earlier builds of our DFT code (PAW, 480 eV, dipole correction), r²SCAN+rVV10 first relaxed up to 6 Å on each side of the interface, and the same atoms of each slab alone, for up to three pairs of endings. The values are those of the pair with the highest work of separation less the cost of its two cuts, which is the potential's less what the bare slabs gain in DFT. Band edges are those of the unstrained bulk crystals in HSE06, plus any spin–orbit shift, lined up by the atoms' potentials in each slab's middle, and followed to the interface along any field there. The spin–orbit shifts of Zn₂SnO₄ are from r²SCAN in VASP.", "check_against_measurements": {"summary": "The barriers were compared with published measurements on 249 pairs, whatever face was measured and with a pair's two barriers related by its measured gap, and were 0.45 eV off for electrons and 0.53 for holes (root mean square), with the largest misses on wide gaps. Their differences between two substrates under one metal beat predicting none, though for electrons only narrowly without the gaps of over 5 eV, but those between two metals on one substrate didn't: they were 0.44 eV off against 0.38, though 70% of those measured at 0.2 eV or more had the right sign. The works were compared with those of 62 pairs, mostly from liquid drops on ceramics or glass and then raised by 28% (the median by which the solid metals' calculated surface energies exceed their liquids' measured surface tensions), and were 0.76 J/m² too high on average, most of all on nitrides, SiC and diamond, and their differences were worse than predicting none (1.04 against 0.54 J/m²). The dipole is unchecked. Where two metals' barriers were calculated to differ by 0.65 eV or more, the measured difference was typically a third of that, so a ranking of metals is the calculation's, and may not hold in real contacts. The 25 electron barriers that were calculated at 0.6 eV or less, with 1.5 eV or more for holes, were 0.5 eV too low on average. About a fifth of the library was added after this comparison: most of its magnets, ordered alloys and semimetals, every crystal of over 24 atoms, and those with Pr, Nd or a noble gas. Eleven electron barriers with those metals, seven of them Cr's, were then 0.77 eV off, or 0.43 without Cr on BN, which was 2.2 eV too low. Three more were stopped unfinished.", "properties": {"electron barrier": {"bar": "missed, with an error in a change of substrate of 0.63 eV, against a bar of 0.40 and 1.31 for predicting no change", "least_change_taken_as_resolved": "0.65 eV"}, "hole barrier": {"bar": "missed, with an error in a change of substrate of 0.80 eV, against a bar of 0.40 and 1.71 for predicting no change", "least_change_taken_as_resolved": "0.8 eV"}}, "failed": {"a barrier's change between two metals on one substrate": "an error of 0.44 eV, against a bar of 0.40 and 0.38 for predicting no change", "work of separation": "an error in a change of 1.04 J/m², against a bar of 0.45 and 0.54 for predicting no change"}}, "known_limit": "Against measurements of liquid metals on crystals with a gap, this method's works of separation did worse than predicting no change. They are those of ideal, clean faces, and can be many times the measured ones, above all on diamond, SiC and nitrides. Our DFT code often warns that a k-mesh, which is shifted off Γ, lacks the crystal's symmetry. For 107 bulk crystals with that warning, the HSE06 gaps were within 0.1 eV of VASP's. Its effect on the slabs is untested.", "warnings": ["Zn₂SnO₄ is a small ordered cell, which stands for a crystal whose mixed atoms are usually disordered. Its gap and band edges may differ from a random one's by a few tenths of an eV.", "Nothing tests how far the two crystals would react in time, or whether this interface could be grown. Other faces, endings or oxygen contents can give very different values."], "caution": "Some of these results are doubtful; see the notes after them.", "substrate": {"formula": "Zn2SnO4", "space_group": "Imma", "lattice_lengths_A": [5.984, 6.236, 8.66], "face": "(010)", "cells_in_the_ending": 1, "outer_planes_before_relaxing": "Sn₂O₄, Zn₄O₄ at 1.7 Å", "on_the_relaxed_bare_face": "each element's outermost atom lies at a depth of 0.0 Å for O, 0.2 Å for Sn and 1.5 Å for Zn", "hse06_gap_eV": 2.82, "r2scan_rvv10_gap_without_spin_orbit_coupling_eV": 1.55, "spin_orbit_coupling_included": true, "bare_ionisation_energy_eV": 7.05, "bare_electron_affinity_eV": 4.23}, "film": {"formula": "Sr2Nb5O9", "space_group": "P4/mmm", "lattice_lengths_A": [4.14, 4.14, 12.001], "face": "(001)", "cells_in_the_ending": 1, "outer_planes_before_relaxing": "SrO, NbO₂ at 2.0 Å", "on_the_relaxed_bare_face": "each element's outermost atom lies at a depth of 0.0 Å for O, 0.3 Å for Sr and 1.9 Å for Nb", "note": "The lattice lengths are the unstrained crystal's, and the bare levels the strained film's.", "bare_work_function_eV": 1.05}, "fit": "6 cells of Sr₂Nb₅O₉(001) on 2 of Zn₂SnO₄(010), with [110] along [100], in 103.6 Å² and 320 atoms; the film is strained by +2.2% and −1.4% in the plane and −0.1% along its normal", "values": {"electron_barrier_eV": 0.08, "hole_barrier_eV": 2.74, "work_of_separation_J_per_m2": 2.34, "shortest_distance_across_A": 2.4, "interface_dipole_eV": -3.25}, "standard_errors": {"electron_barrier_eV": 0.2, "hole_barrier_eV": 0.2, "interface_dipole_eV": 0.2}, "definitions": {"electron_barrier_eV": "The substrate's conduction edge less the Fermi level.", "hole_barrier_eV": "The Fermi level less the substrate's valence edge.", "work_of_separation_J_per_m2": "The energy to part the interface into two relaxed slabs, with the film still strained.", "shortest_distance_across_A": "The shortest distance between an atom of the substrate and one of the film.", "interface_dipole_eV": "How far joining raises the film's levels against the substrate's, from where a common vacuum level puts them.", "standard_errors": "Rough allowances for tied endings, a field in a slab, charge in r²SCAN's bands or a semimetal's gap on the k-mesh. They aren't statistical, and leave out the method's own error."}, "search": ["the learned potential PET-MAD, with D3's dispersion, relaxed 32 placings of 4 pairs of endings, and has a work of separation of 2.43 J/m² for this one", "Zn₂SnO₄ ends, before relaxing and in one cell of its face, in Sn₂O₄, Zn₄O₄ at 1.7 Å", "Sr₂Nb₅O₉ ends, before relaxing and in one cell of its face, in SrO, NbO₂ at 2.0 Å", "Zn₂SnO₄'s indices are on its ordered cell's axes, and its (010) is the (110) face of its parent spinel"], "other_endings": ["in the same DFT with Sr₂Nb₅O₉ ending in NbO₂, Nb₂O at 2.1 Å, which ranks 0.22 J/m² behind: electron barrier −0.09 eV, hole barrier 2.90 eV, dipole −1.17 eV and work of separation 2.13 J/m², with a bare work function of 2.97 eV for Sr₂Nb₅O₉ and Nb–O nearest across (its joined cell's furthest atom, of O, moved 1.17 Å; less sure, for charge in r²SCAN's own bands, a negative barrier, the start of a reaction or of mixing and an unsettled relaxation)", "in the same DFT with Zn₂SnO₄ ending in Zn₄O₄, Sn₂O₄ at 1.6 Å, which ranks 1.09 J/m² behind: electron barrier −0.40 eV, hole barrier 3.21 eV, dipole −2.85 eV and work of separation 1.25 J/m², with a bare ionisation energy of 7.11 eV for Zn₂SnO₄ and O–Zn nearest across (its joined cell's furthest atom, of Zn, moved 1.16 Å; less sure, for charge in r²SCAN's own bands and a negative barrier)"], "bonding": "shortest distance across 2.40 Å (Sr–O, the film's atom first); contacts within 1.17 times their covalent radii and 0.7 Å of both atoms' shortest: Sr–O 13.5 per nm² at 2.40–2.70 Å", "structure": {"cell_A": [[5.984, 0.0, 0.0], [0.0, 17.319, 0.0], [0.0, 0.0, 50.4]], "symbols": "Zn Zn Zn Zn O O O O O O Sn Sn O O Zn Zn Zn Zn O O O O O O Sn Sn O O Zn Zn Zn Zn O O O O O O Sn Sn O O Zn Zn Zn Zn O O O O O O Sn Sn O O Zn Zn Zn Zn O O O O O O Sn Sn O O Zn Zn Zn Zn O O O O O O Sn Sn O O Zn Zn Zn Zn O O O O O O Sn Sn O O Zn Zn Zn Zn O O O O O O Sn Sn O O Zn Zn Zn Zn O O O O O O Sn Sn O O Zn Zn Zn Zn O O O O O O Sn Sn O O Zn Zn Zn Zn O O O O O O Sn Sn O O Zn Zn Zn Zn O O O O O O Sn Sn O O Zn Zn Zn Zn O O O O O O Sn Sn O O Zn Zn Zn Zn O O O O O O Sn Sn O O Zn Zn Zn Zn O O O O O O Sn Sn O O Zn Zn Zn Zn O O O O O O Sn Sn O O O O Nb Nb Nb O Nb O O Sr O Nb O O O Sr O O Nb Nb Nb O Nb O O Sr O Nb O O O Sr O O Nb Nb Nb O Nb O O Sr O Nb O O O Sr O O Nb Nb Nb O Nb O O Sr O Nb O O O Sr O O Nb Nb Nb O Nb O O Sr O Nb O O O Sr O O Nb Nb Nb O Nb O O Sr O Nb O O O Sr", "substrate_atoms": 224, "positions_from_the_learned_potential_A": [[1.5, 6.5, 7.58], [4.49, 6.49, 7.58], [0.0, 3.57, 7.78], [2.99, 0.75, 7.78], [1.45, 8.42, 7.34], [1.54, 4.57, 7.35], [4.53, 8.42, 7.35], [4.45, 4.57, 7.34], [2.99, 6.36, 8.89], [0.0, 6.63, 8.89], [2.99, 4.29, 8.74], [0.0, 0.03, 8.74], [2.99, 2.26, 8.92], [5.98, 2.07, 8.92], [4.49, 2.16, 10.44], [1.5, 2.16, 10.44], [2.99, 7.51, 10.47], [0.0, 5.48, 10.47], [4.38, 4.27, 10.38], [4.59, 0.06, 10.38], [1.6, 4.27, 10.38], [1.39, 0.06, 10.38], [5.98, 2.04, 11.86], [2.99, 2.29, 11.86], [0.0, 0.0, 11.94], [2.99, 4.33, 11.94], [0.0, 6.62, 12.05], [2.99, 6.37, 12.05], [1.5, 6.49, 13.5], [4.49, 6.49, 13.5], [0.0, 3.11, 13.5], [2.99, 1.22, 13.5], [1.4, 8.65, 13.5], [1.59, 4.34, 13.5], [4.59, 8.65, 13.5], [4.39, 4.34, 13.5], [2.99, 6.37, 14.95], [5.98, 6.62, 14.95], [2.99, 4.33, 15.06], [5.98, 0.0, 15.06], [2.99, 2.29, 15.17], [5.98, 2.04, 15.17], [4.49, 2.16, 16.62], [1.5, 2.16, 16.62], [2.99, 7.44, 16.62], [0.0, 5.55, 16.62], [4.39, 4.32, 16.62], [4.59, 0.01, 16.62], [1.59, 4.32, 16.62], [1.4, 0.01, 16.62], [0.0, 2.04, 18.07], [2.99, 2.29, 18.07], [0.0, 0.0, 18.18], [2.99, 4.33, 18.18], [5.98, 6.62, 18.28], [2.99, 6.37, 18.28], [1.5, 6.49, 19.74], [4.49, 6.49, 19.74], [5.98, 3.11, 19.74], [2.99, 1.22, 19.74], [1.4, 8.65, 19.74], [1.59, 4.34, 19.74], [4.59, 8.65, 19.74], [4.39, 4.34, 19.74], [2.99, 6.37, 21.19], [5.98, 6.62, 21.19], [2.99, 4.33, 21.3], [0.0, 0.0, 21.3], [2.99, 2.29, 21.4], [0.0, 2.04, 21.4], [4.49, 2.16, 22.85], [1.5, 2.16, 22.85], [2.99, 7.44, 22.85], [0.0, 5.55, 22.85], [4.39, 4.32, 22.85], [4.59, 0.01, 22.85], [1.59, 4.32, 22.85], [1.4, 0.01, 22.85], [0.0, 2.04, 24.31], [2.99, 2.29, 24.31], [0.0, 0.0, 24.41], [2.99, 4.33, 24.41], [0.0, 6.62, 24.52], [2.99, 6.37, 24.52], [1.49, 6.48, 25.96], [4.48, 6.54, 25.96], [0.02, 3.1, 25.95], [2.98, 1.23, 25.97], [1.43, 8.64, 25.98], [1.61, 4.32, 25.95], [4.62, 8.68, 26.02], [4.43, 4.34, 25.95], [2.99, 6.37, 27.41], [0.01, 6.65, 27.49], [3.04, 4.3, 27.45], [5.9, 0.03, 27.55], [3.02, 2.25, 27.72], [5.88, 2.07, 27.64], [4.5, 2.31, 29.24], [1.41, 2.17, 28.96], [3.04, 7.52, 29.0], [5.9, 5.49, 29.04], [4.27, 4.4, 29.11], [4.55, 0.09, 29.18], [1.49, 4.22, 28.79], [1.35, 0.05, 29.09], [0.17, 2.04, 30.64], [3.21, 2.97, 31.03], [5.97, 17.26, 30.73], [2.5, 4.74, 30.46], [0.63, 5.43, 30.95], [3.16, 6.58, 30.74], [1.5, 15.16, 7.58], [4.49, 15.15, 7.58], [0.0, 12.23, 7.78], [2.99, 9.41, 7.78], [1.45, 17.08, 7.34], [1.54, 13.23, 7.35], [4.53, 17.08, 7.35], [4.45, 13.23, 7.34], [2.99, 15.02, 8.89], [0.0, 15.29, 8.89], [2.99, 12.95, 8.74], [0.0, 8.69, 8.74], [2.99, 10.92, 8.92], [5.98, 10.72, 8.92], [4.49, 10.82, 10.44], [1.5, 10.82, 10.44], [2.99, 16.17, 10.47], [0.0, 14.14, 10.47], [4.38, 12.93, 10.38], [4.59, 8.72, 10.38], [1.6, 12.93, 10.38], [1.39, 8.72, 10.38], [5.98, 10.7, 11.86], [2.99, 10.95, 11.86], [0.0, 8.66, 11.94], [2.99, 12.99, 11.94], [0.0, 15.28, 12.05], [2.99, 15.03, 12.05], [1.5, 15.15, 13.5], [4.49, 15.15, 13.5], [0.0, 11.77, 13.5], [2.99, 9.88, 13.5], [1.4, 17.31, 13.5], [1.59, 13.0, 13.5], [4.59, 17.31, 13.5], [4.39, 13.0, 13.5], [2.99, 15.03, 14.95], [5.98, 15.28, 14.95], [2.99, 12.99, 15.06], [5.98, 8.66, 15.06], [2.99, 10.95, 15.17], [5.98, 10.7, 15.17], [4.49, 10.82, 16.62], [1.5, 10.82, 16.62], [2.99, 16.1, 16.62], [0.0, 14.21, 16.62], [4.39, 12.98, 16.62], [4.59, 8.67, 16.62], [1.59, 12.98, 16.62], [1.4, 8.67, 16.62], [0.0, 10.7, 18.07], [2.99, 10.95, 18.07], [0.0, 8.66, 18.18], [2.99, 12.99, 18.18], [5.98, 15.28, 18.28], [2.99, 15.03, 18.28], [1.5, 15.15, 19.74], [4.49, 15.15, 19.74], [5.98, 11.77, 19.74], [2.99, 9.88, 19.74], [1.4, 17.31, 19.74], [1.59, 13.0, 19.74], [4.59, 17.31, 19.74], [4.39, 13.0, 19.74], [2.99, 15.03, 21.19], [5.98, 15.28, 21.19], [2.99, 12.99, 21.3], [0.0, 8.66, 21.3], [2.99, 10.95, 21.4], [0.0, 10.7, 21.4], [4.49, 10.82, 22.85], [1.5, 10.82, 22.85], [2.99, 16.1, 22.85], [0.0, 14.21, 22.85], [4.39, 12.98, 22.85], [4.59, 8.67, 22.85], [1.59, 12.98, 22.85], [1.4, 8.67, 22.85], [0.0, 10.7, 24.31], [2.99, 10.95, 24.31], [0.0, 8.66, 24.41], [2.99, 12.99, 24.41], [0.0, 15.28, 24.52], [2.99, 15.03, 24.52], [1.51, 15.2, 25.96], [4.5, 15.14, 25.96], [5.97, 11.76, 25.95], [3.0, 9.89, 25.97], [1.36, 0.02, 26.02], [1.56, 13.0, 25.95], [4.56, 17.3, 25.98], [4.38, 12.98, 25.95], [2.99, 15.03, 27.41], [5.97, 15.32, 27.48], [2.94, 12.96, 27.45], [0.08, 8.69, 27.55], [2.97, 10.91, 27.72], [0.1, 10.73, 27.64], [4.57, 10.83, 28.96], [1.49, 10.97, 29.23], [2.95, 16.18, 29.0], [0.09, 14.15, 29.04], [4.5, 12.88, 28.79], [4.63, 8.71, 29.09], [1.71, 13.06, 29.11], [1.43, 8.75, 29.18], [5.81, 10.7, 30.64], [2.78, 11.63, 31.03], [0.02, 8.61, 30.73], [3.49, 13.4, 30.45], [5.35, 14.1, 30.94], [2.81, 15.24, 30.73], [3.0, 16.69, 43.06], [3.0, 2.26, 43.05], [4.5, 0.82, 42.94], [3.0, 16.69, 41.0], [3.0, 2.25, 41.0], [1.5, 0.81, 40.88], [4.49, 0.81, 38.96], [3.0, 16.69, 38.81], [3.0, 2.26, 38.81], [1.61, 0.86, 36.96], [4.51, 0.79, 36.82], [4.54, 1.02, 34.82], [2.85, 16.66, 35.04], [3.01, 2.29, 34.99], [4.15, 0.63, 33.04], [2.01, 1.65, 32.62], [3.0, 5.14, 43.06], [3.0, 8.03, 43.05], [4.5, 6.59, 42.94], [3.0, 5.14, 41.0], [3.0, 8.03, 41.0], [1.5, 6.58, 40.88], [4.49, 6.59, 38.96], [3.0, 5.14, 38.81], [3.0, 8.03, 38.81], [1.47, 6.8, 36.95], [4.67, 6.66, 36.94], [4.59, 6.75, 34.97], [3.0, 5.18, 35.51], [3.13, 7.99, 35.05], [4.33, 6.02, 33.31], [1.85, 6.76, 32.88], [0.0, 2.26, 43.06], [0.01, 5.15, 43.05], [1.5, 3.71, 42.94], [0.0, 2.26, 41.0], [0.01, 5.14, 41.0], [4.49, 3.7, 40.88], [1.5, 3.7, 38.96], [0.0, 2.26, 38.81], [0.0, 5.14, 38.81], [4.67, 3.77, 36.98], [1.31, 3.36, 36.91], [1.65, 3.97, 35.07], [5.93, 2.29, 34.68], [0.19, 5.22, 35.26], [1.62, 4.01, 33.19], [5.25, 3.91, 32.23], [3.0, 10.92, 43.06], [3.0, 13.8, 43.05], [4.5, 12.37, 42.94], [3.0, 10.92, 41.0], [3.0, 13.8, 41.0], [1.5, 12.36, 40.88], [4.49, 12.36, 38.96], [3.0, 10.91, 38.81], [3.0, 13.8, 38.81], [1.33, 12.43, 36.98], [4.67, 12.02, 36.91], [4.35, 12.63, 35.07], [2.97, 10.95, 34.99], [3.0, 13.84, 35.5], [4.38, 12.68, 33.19], [0.73, 12.58, 32.21], [0.0, 8.03, 43.06], [0.01, 10.92, 43.05], [1.5, 9.48, 42.94], [0.0, 8.03, 41.0], [0.01, 10.91, 41.0], [4.49, 9.47, 40.88], [1.5, 9.47, 38.96], [0.0, 8.03, 38.81], [0.0, 10.92, 38.81], [4.39, 9.52, 36.96], [1.48, 9.45, 36.82], [1.44, 9.68, 34.82], [0.08, 8.03, 34.85], [0.06, 10.95, 34.69], [1.84, 9.28, 33.04], [3.98, 10.32, 32.61], [0.0, 13.8, 43.06], [0.01, 16.69, 43.05], [1.5, 15.25, 42.94], [0.0, 13.8, 41.0], [0.01, 16.69, 41.0], [4.49, 15.24, 40.88], [1.5, 15.24, 38.96], [0.0, 13.8, 38.81], [0.0, 16.69, 38.81], [4.52, 15.46, 36.95], [1.33, 15.33, 36.94], [1.39, 15.41, 34.97], [5.81, 13.88, 35.27], [5.89, 16.68, 34.85], [1.65, 14.68, 33.31], [4.12, 15.42, 32.88]], "relaxed_positions_A": [[1.5, 6.5, 7.58], [4.49, 6.49, 7.58], [0.0, 3.57, 7.78], [2.99, 0.75, 7.78], [1.45, 8.42, 7.34], [1.54, 4.57, 7.35], [4.53, 8.42, 7.35], [4.45, 4.57, 7.34], [2.99, 6.36, 8.89], [0.0, 6.63, 8.89], [2.99, 4.29, 8.74], [0.0, 0.03, 8.74], [2.99, 2.26, 8.92], [5.98, 2.07, 8.92], [4.49, 2.16, 10.44], [1.5, 2.16, 10.44], [2.99, 7.51, 10.47], [0.0, 5.48, 10.47], [4.38, 4.27, 10.38], [4.59, 0.06, 10.38], [1.6, 4.27, 10.38], [1.39, 0.06, 10.38], [5.98, 2.04, 11.86], [2.99, 2.29, 11.86], [0.0, 0.0, 11.94], [2.99, 4.33, 11.94], [0.0, 6.62, 12.05], [2.99, 6.37, 12.05], [1.5, 6.49, 13.5], [4.49, 6.49, 13.5], [0.0, 3.11, 13.5], [2.99, 1.22, 13.5], [1.4, 8.65, 13.5], [1.59, 4.34, 13.5], [4.59, 8.65, 13.5], [4.39, 4.34, 13.5], [2.99, 6.37, 14.95], [5.98, 6.62, 14.95], [2.99, 4.33, 15.06], [5.98, 0.0, 15.06], [2.99, 2.29, 15.17], [5.98, 2.04, 15.17], [4.49, 2.16, 16.62], [1.5, 2.16, 16.62], [2.99, 7.44, 16.62], [0.0, 5.55, 16.62], [4.39, 4.32, 16.62], [4.59, 0.01, 16.62], [1.59, 4.32, 16.62], [1.4, 0.01, 16.62], [0.0, 2.04, 18.07], [2.99, 2.29, 18.07], [0.0, 0.0, 18.18], [2.99, 4.33, 18.18], [5.98, 6.62, 18.28], [2.99, 6.37, 18.28], [1.5, 6.49, 19.74], [4.49, 6.49, 19.74], [5.98, 3.11, 19.74], [2.99, 1.22, 19.74], [1.4, 8.65, 19.74], [1.59, 4.34, 19.74], [4.59, 8.65, 19.74], [4.39, 4.34, 19.74], [2.99, 6.37, 21.19], [5.98, 6.62, 21.19], [2.99, 4.33, 21.3], [0.0, 0.0, 21.3], [2.99, 2.29, 21.4], [0.0, 2.04, 21.4], [4.49, 2.16, 22.85], [1.5, 2.16, 22.85], [2.99, 7.44, 22.85], [0.0, 5.55, 22.85], [4.39, 4.32, 22.85], [4.59, 0.01, 22.85], [1.59, 4.32, 22.85], [1.4, 0.01, 22.85], [0.0, 2.04, 24.31], [2.99, 2.29, 24.31], [0.0, 0.0, 24.41], [2.99, 4.33, 24.41], [0.0, 6.62, 24.52], [2.99, 6.37, 24.52], [1.49, 6.47, 25.97], [4.48, 6.53, 25.98], [0.01, 3.11, 25.96], [2.98, 1.22, 25.98], [1.42, 8.64, 25.96], [1.61, 4.32, 25.95], [4.62, 8.67, 26.0], [4.41, 4.34, 25.95], [2.99, 6.36, 27.39], [0.01, 6.65, 27.47], [3.03, 4.29, 27.49], [5.91, 0.03, 27.55], [3.0, 2.24, 27.7], [5.9, 2.05, 27.63], [4.49, 2.33, 29.26], [1.43, 2.15, 28.98], [3.03, 7.45, 29.03], [5.85, 5.47, 29.02], [4.28, 4.36, 29.08], [4.54, 0.08, 29.15], [1.47, 4.21, 28.81], [1.36, 0.01, 29.09], [0.16, 2.02, 30.63], [3.15, 2.85, 30.91], [5.94, 17.25, 30.69], [2.29, 4.64, 30.6], [0.45, 5.42, 30.93], [2.99, 6.48, 30.72], [1.5, 15.16, 7.58], [4.49, 15.15, 7.58], [0.0, 12.23, 7.78], [2.99, 9.41, 7.78], [1.45, 17.08, 7.34], [1.54, 13.23, 7.35], [4.53, 17.08, 7.35], [4.45, 13.23, 7.34], [2.99, 15.02, 8.89], [0.0, 15.29, 8.89], [2.99, 12.95, 8.74], [0.0, 8.69, 8.74], [2.99, 10.92, 8.92], [5.98, 10.72, 8.92], [4.49, 10.82, 10.44], [1.5, 10.82, 10.44], [2.99, 16.17, 10.47], [0.0, 14.14, 10.47], [4.38, 12.93, 10.38], [4.59, 8.72, 10.38], [1.6, 12.93, 10.38], [1.39, 8.72, 10.38], [5.98, 10.7, 11.86], [2.99, 10.95, 11.86], [0.0, 8.66, 11.94], [2.99, 12.99, 11.94], [0.0, 15.28, 12.05], [2.99, 15.03, 12.05], [1.5, 15.15, 13.5], [4.49, 15.15, 13.5], [0.0, 11.77, 13.5], [2.99, 9.88, 13.5], [1.4, 17.31, 13.5], [1.59, 13.0, 13.5], [4.59, 17.31, 13.5], [4.39, 13.0, 13.5], [2.99, 15.03, 14.95], [5.98, 15.28, 14.95], [2.99, 12.99, 15.06], [5.98, 8.66, 15.06], [2.99, 10.95, 15.17], [5.98, 10.7, 15.17], [4.49, 10.82, 16.62], [1.5, 10.82, 16.62], [2.99, 16.1, 16.62], [0.0, 14.21, 16.62], [4.39, 12.98, 16.62], [4.59, 8.67, 16.62], [1.59, 12.98, 16.62], [1.4, 8.67, 16.62], [0.0, 10.7, 18.07], [2.99, 10.95, 18.07], [0.0, 8.66, 18.18], [2.99, 12.99, 18.18], [5.98, 15.28, 18.28], [2.99, 15.03, 18.28], [1.5, 15.15, 19.74], [4.49, 15.15, 19.74], [5.98, 11.77, 19.74], [2.99, 9.88, 19.74], [1.4, 17.31, 19.74], [1.59, 13.0, 19.74], [4.59, 17.31, 19.74], [4.39, 13.0, 19.74], [2.99, 15.03, 21.19], [5.98, 15.28, 21.19], [2.99, 12.99, 21.3], [0.0, 8.66, 21.3], [2.99, 10.95, 21.4], [0.0, 10.7, 21.4], [4.49, 10.82, 22.85], [1.5, 10.82, 22.85], [2.99, 16.1, 22.85], [0.0, 14.21, 22.85], [4.39, 12.98, 22.85], [4.59, 8.67, 22.85], [1.59, 12.98, 22.85], [1.4, 8.67, 22.85], [0.0, 10.7, 24.31], [2.99, 10.95, 24.31], [0.0, 8.66, 24.41], [2.99, 12.99, 24.41], [0.0, 15.28, 24.52], [2.99, 15.03, 24.52], [1.5, 15.19, 25.98], [4.5, 15.13, 25.97], [5.98, 11.77, 25.96], [3.01, 9.88, 25.98], [1.36, 0.01, 26.0], [1.57, 13.0, 25.95], [4.56, 17.3, 25.96], [4.38, 12.98, 25.95], [3.0, 15.02, 27.39], [5.97, 15.31, 27.47], [2.95, 12.95, 27.49], [0.08, 8.69, 27.55], [2.98, 10.9, 27.7], [0.08, 10.71, 27.63], [4.55, 10.8, 28.98], [1.5, 10.99, 29.26], [2.95, 16.11, 29.03], [0.13, 14.13, 29.02], [4.52, 12.87, 28.81], [4.63, 8.67, 29.09], [1.7, 13.02, 29.08], [1.44, 8.74, 29.15], [5.82, 10.68, 30.63], [2.83, 11.51, 30.91], [0.05, 8.59, 30.69], [3.69, 13.29, 30.61], [5.54, 14.08, 30.93], [2.99, 15.13, 30.72], [2.99, 16.77, 42.9], [2.99, 2.33, 42.89], [4.49, 0.89, 42.78], [2.99, 16.76, 40.84], [3.0, 2.33, 40.84], [1.5, 0.89, 40.72], [4.49, 0.89, 38.8], [2.99, 16.76, 38.65], [2.99, 2.33, 38.65], [1.56, 0.94, 36.83], [4.57, 0.91, 36.68], [4.59, 1.05, 34.69], [2.9, 16.77, 34.94], [3.08, 2.42, 34.83], [4.2, 0.68, 32.91], [1.97, 1.58, 32.59], [2.99, 5.22, 42.9], [2.99, 8.11, 42.89], [4.49, 6.67, 42.78], [2.99, 5.22, 40.84], [3.0, 8.1, 40.84], [1.5, 6.66, 40.72], [4.49, 6.66, 38.8], [2.99, 5.22, 38.65], [2.99, 8.1, 38.65], [1.45, 6.81, 36.83], [4.67, 6.67, 36.78], [4.53, 6.8, 34.82], [2.96, 5.27, 35.28], [3.08, 8.11, 34.94], [4.27, 6.14, 33.14], [1.73, 6.79, 32.88], [0.0, 2.33, 42.9], [0.0, 5.22, 42.89], [1.5, 3.78, 42.78], [0.0, 2.33, 40.84], [0.0, 5.21, 40.84], [4.49, 3.77, 40.72], [1.5, 3.77, 38.8], [0.0, 2.33, 38.65], [-0.0, 5.22, 38.65], [4.61, 3.85, 36.82], [1.34, 3.53, 36.73], [1.63, 3.99, 34.86], [6.01, 2.38, 34.51], [0.18, 5.3, 34.95], [1.74, 4.08, 32.93], [5.13, 3.91, 32.27], [2.99, 10.99, 42.9], [2.99, 13.88, 42.89], [4.49, 12.44, 42.78], [2.99, 10.99, 40.84], [3.0, 13.87, 40.84], [1.5, 12.43, 40.72], [4.49, 12.43, 38.8], [2.99, 10.99, 38.65], [2.99, 13.88, 38.65], [1.38, 12.51, 36.82], [4.64, 12.19, 36.73], [4.35, 12.64, 34.86], [2.9, 11.08, 34.83], [3.02, 13.93, 35.28], [4.24, 12.74, 32.92], [0.86, 12.57, 32.27], [0.0, 8.11, 42.9], [0.0, 10.99, 42.89], [1.5, 9.55, 42.78], [0.0, 8.1, 40.84], [0.0, 10.99, 40.84], [4.49, 9.55, 40.72], [1.5, 9.55, 38.8], [0.0, 8.1, 38.65], [-0.0, 10.99, 38.65], [4.43, 9.6, 36.83], [1.41, 9.57, 36.68], [1.4, 9.71, 34.69], [0.01, 8.15, 34.72], [-0.03, 11.04, 34.51], [1.79, 9.34, 32.91], [4.01, 10.24, 32.59], [0.0, 13.88, 42.9], [0.0, 16.77, 42.89], [1.5, 15.33, 42.78], [0.0, 13.88, 40.84], [0.0, 16.76, 40.84], [4.49, 15.32, 40.72], [1.5, 15.32, 38.8], [0.0, 13.88, 38.65], [-0.0, 16.76, 38.65], [4.54, 15.46, 36.83], [1.31, 15.32, 36.78], [1.45, 15.46, 34.82], [5.81, 13.96, 34.95], [5.97, 16.81, 34.73], [1.72, 14.81, 33.14], [4.26, 15.45, 32.88]], "largest_force_eV_per_A": 0.018}, "notes_on_the_results": {"warnings": ["The Fermi level has reached r²SCAN's own conduction band, whose carriers hold it back, so the barriers are less sure. The edges are read just behind the relaxed atoms.", "The joined cell has rearranged, moving an atom of O in Zn₂SnO₄ by 1.3 Å, and another search could end elsewhere."]}, "run_times": ["structure search with the learned potential PET-MAD and D3 (320 atoms): 1,708 s on 16 vCPUs (AMD EPYC).", "r²SCAN+rVV10 potentials and edges of a bulk crystal in our DFT code (14 atoms): 10 s on 16 vCPUs (AMD EPYC).", "HSE06 band edges of a bulk crystal in our DFT code (14 atoms): 15 s on 16 vCPUs (AMD EPYC).", "r²SCAN+rVV10 relaxation of a slab in our DFT code, 2 runs (320 atoms): 1,047 to 1,545 s each on 60 vCPUs (Intel Xeon).", "r²SCAN+rVV10 single point of a slab in our DFT code, 4 runs (224 to 320 atoms): 151 to 424 s each on 60 vCPUs (AMD EPYC).", "r²SCAN+rVV10 relaxation of a slab in our DFT code, 3 runs (96 to 224 atoms): 272 to 836 s each on 16 vCPUs (AMD EPYC, Intel Xeon).", "r²SCAN+rVV10 relaxation of a slab in our DFT code (96 atoms): 468 s on 16 vCPUs (AMD EPYC).", "r²SCAN+rVV10 single point of a slab in our DFT code (96 atoms): 228 s on 16 vCPUs (AMD EPYC).", "r²SCAN+rVV10 relaxation of a slab in our DFT code, 3 runs (320 atoms): 4,485 to 5,479 s each on 60 vCPUs (AMD EPYC).", "r²SCAN+rVV10 single point of a slab in our DFT code (320 atoms): 2,769 s on 60 vCPUs (Intel Xeon).", "r²SCAN+rVV10 single point of a slab in our DFT code (96 atoms): 132 s on 16 vCPUs (AMD EPYC).", "r²SCAN+rVV10 single point of a slab in our DFT code, 3 runs (320 atoms): 1,413 to 1,818 s each on 60 vCPUs (Intel Xeon).", "r²SCAN+rVV10 single point of a slab in our DFT code, 2 runs (224 atoms): 193 to 553 s each on 32 vCPUs (Intel Xeon).", "r²SCAN+rVV10 single point of a slab in our DFT code, 3 runs (96 atoms): 113 to 222 s each on 16 vCPUs (Intel Xeon).", "potentials and band edges of a bulk crystal in our DFT code, in r²SCAN+rVV10 (14 atoms): 9 s on 16 vCPUs (Intel Xeon).", "r²SCAN+rVV10 relaxation of a slab in our DFT code (96 atoms): 361 s on 16 vCPUs (Intel Xeon).", "HSE06 band edges of Zn₂SnO₄, at listed points and over the zone, in our DFT code (14 atoms): 13 s on 16 vCPUs (Intel Xeon)."]}